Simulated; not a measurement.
{"formula": "CaEu2MoO6", "space_group": "P2_1/c", "property": "Bader charges", "method": {"name": "r²SCAN, with Bader's analysis of the density", "program": "our DFT code", "known_error": "In our tests on over 100 crystals, our DFT code's and VASP's mean charges of an element differed by 0.01 e in the median, and by about 0.3 e at most, in perchlorates, where our DFT code's match a calculation with all the electrons."}, "notes": ["A Bader charge is not an oxidation state: in a salt it's usually smaller, and in an alloy it also counts how the atoms share the space.", "Our own script averages the atoms' charges, and gives any maximum of the density on a bond between two like atoms of a non-metal or metalloid to those atoms.", "Electrons between the atoms, as in an electride, count as an atom's unless the density has a maximum there.", "The remaining notes are on the crystal's structure and ground state.", "r²SCAN can make the volume of a compound of divalent Eu 5% too small.", "r²SCAN can give a metal moments that are too large, or that the real one lacks, and can choose the wrong order."], "caution": "The crystal's structure or ground state is in some doubt; see the notes after the results.", "values": {"mean_charges_e": {"Ca": 1.55, "Eu": 1.78, "Mo": 2.67, "O": -1.3}, "mean_basin_volumes_Å3": {"Ca": 10.9, "Eu": 16.7, "Mo": 8.9, "O": 13.5}}, "structure": {"cell": {"a": 5.641, "b": 5.881, "c": 9.859, "beta": 124.76}, "sites": [["Ca", "2a", 0, 0, 0], ["Eu", "4e", 0.2652, 0.0589, 0.7487], ["Mo", "2d", 0.5, 0, 0.5], ["O", "4e", 0.1652, 0.0401, 0.2714], ["O", "4e", 0.2681, 0.6804, 0.0497], ["O", "4e", 0.3878, 0.2235, 0.0622]], "relaxed_in": "r²SCAN", "starting_structure": "a guess, made by putting other elements into another crystal's structure, and relaxing or resizing it with learned potentials"}, "ground_state": {"method": "r²SCAN", "program": "our DFT code", "energy_above_hull_meV_per_atom": 0, "magnetic_order": "ferromagnetic"}, "notes_on_the_results": {"notes": ["The remaining notes are on the crystal's structure and ground state.", "r²SCAN puts europium's filled 4f states too high, which often closes a gap, and then makes its magnetic order unreliable. In that functional the crystal's electrons nearly fill whole bands, so the real one may well be a semiconductor."]}, "run_times": {"this_property": ["Our DFT code, r²SCAN single point with Bader charges (20 atoms, 360 k-points, spin-polarised): 58 s on 16 vCPUs (AMD EPYC)."]}}